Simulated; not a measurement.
{"material": "P-62m Pd₂Si(10-10) on Fm-3m ZrO₂(111)", "family": "metals on semiconductors and insulators", "design": {"substrate": "ZrO2 Fm-3m", "film": "Pd2Si", "fit": 1}, "method": "One abrupt interface between two stoichiometric slabs in vacuum, at 0 K, with the film strained to the substrate. Each crystal was relaxed beforehand in r²SCAN+rVV10 in VASP. The learned potential PET-MAD ranked its faces and endings, and with D3 chose the arrangement, and but for a ferromagnet set the film's thinning and inner displacements and each slab's far face, which DFT holds as they are. r²SCAN+rVV10 in our DFT code (PAW, 480 eV, dipole correction) relaxed up to 6 Å on each side of the interface, and the same atoms of each slab alone, for up to three pairs of endings. The values are those of the pair with the highest work of separation less what its two cuts cost in the potential. Band edges are those of the unstrained bulk crystals in HSE06, plus any spin–orbit shift from r²SCAN in VASP, lined up by the atoms' potentials in each slab's middle, and followed to the interface along any field there.", "check_against_measurements": {"summary": "The barriers were compared with published measurements on 249 pairs, whatever face was measured and with a pair's two barriers related by its measured gap, and were 0.45 eV off for electrons and 0.53 for holes (root mean square), with the largest misses on wide gaps. Their differences between two substrates under one metal beat predicting none, though for electrons only narrowly without the gaps of over 5 eV, but those between two metals on one substrate didn't: they were 0.44 eV off against 0.38, though 70% of those measured at 0.2 eV or more had the right sign. The works were compared with those of 62 pairs, mostly from liquid drops on ceramics or glass and then raised by 28% (the median by which the solid metals' calculated surface energies exceed their liquids' measured surface tensions), and were 0.76 J/m² too high on average, most of all on nitrides, SiC and diamond, and their differences were worse than predicting none (1.04 against 0.54 J/m²). The dipole is unchecked. Where two metals' barriers were calculated to differ by 0.65 eV or more, the measured difference was typically a third of that, so a ranking of metals is the calculation's, and may not hold in real contacts. The 25 electron barriers that were calculated at 0.6 eV or less, with 1.5 eV or more for holes, were 0.5 eV too low on average. About a fifth of the library was added after this comparison: most of its magnets, ordered alloys and semimetals, every crystal of over 24 atoms, and those with Pr, Nd or a noble gas. Eleven electron barriers with those metals, seven of them Cr's, were then 0.77 eV off, or 0.43 without Cr on BN, which was 2.2 eV too low. Three more were stopped unfinished.", "properties": {"electron barrier": {"bar": "missed, with an error in a change of substrate of 0.63 eV, against a bar of 0.40 and 1.31 for predicting no change", "least_change_taken_as_resolved": "0.65 eV"}, "hole barrier": {"bar": "missed, with an error in a change of substrate of 0.80 eV, against a bar of 0.40 and 1.71 for predicting no change", "least_change_taken_as_resolved": "0.8 eV"}}, "failed": {"a barrier's change between two metals on one substrate": "an error of 0.44 eV, against a bar of 0.40 and 0.38 for predicting no change", "work of separation": "an error in a change of 1.04 J/m², against a bar of 0.45 and 0.54 for predicting no change"}}, "known_limit": "Against measurements of liquid metals on crystals with a gap, this method's works of separation did worse than predicting no change. They are those of ideal, clean faces, and can be many times the measured ones, above all on diamond, SiC and nitrides. Where a line on other endings gives only their values, their warnings weren't printed. Such an ending may have a field, charge in its bands, next to no gap or rearranged atoms, as about half of those in a test of junctions did. Our DFT code often warns that a k-mesh, which is shifted off Γ, lacks the crystal's symmetry. For 107 bulk crystals with that warning, the HSE06 gaps were within 0.1 eV of VASP's. Its effect on the slabs is untested.", "warnings": ["Nothing tests whether the two crystals would react, or whether this interface could be grown. Other faces, endings or oxygen contents can give very different values."], "substrate": {"formula": "ZrO2", "space_group": "Fm-3m", "lattice_lengths_A": [5.081, 5.081, 5.081], "face": "(111)", "cells_in_the_ending": 1, "outer_planes_before_relaxing": "O, Zr at 0.7 Å, O at 1.5 Å, O at 2.9 Å", "hse06_gap_eV": 5.0, "spin_orbit_coupling_included": true, "bare_ionisation_energy_eV": 7.88, "bare_electron_affinity_eV": 2.88}, "film": {"formula": "Pd2Si", "space_group": "P-62m", "lattice_lengths_A": [6.466, 6.466, 3.492], "face": "(10-10)", "cells_in_the_ending": 1, "outer_planes_before_relaxing": "Pd₂Si, Pd at 1.5 Å, Si at 1.9 Å, Pd at 2.2 Å", "bare_work_function_eV": 4.67}, "fit": "1 cell of Pd₂Si(10-10) on 2 of ZrO₂(111), with [0001] along [10-1], in 22.4 Å² and 69 atoms; the film is strained by +2.9% and −3.8% in the plane and +0.8% along its normal", "values": {"electron_barrier_eV": 0.84, "hole_barrier_eV": 4.16, "work_of_separation_J_per_m2": 1.36, "shortest_distance_across_A": 1.76, "interface_dipole_eV": 0.95}, "standard_errors": {"work_of_separation_J_per_m2": 0.08, "electron_barrier_eV": 0.03, "hole_barrier_eV": 0.03, "interface_dipole_eV": 0.05, "shortest_distance_across_A": 0.01}, "definitions": {"electron_barrier_eV": "The substrate's conduction edge less the Fermi level.", "hole_barrier_eV": "The Fermi level less the substrate's valence edge.", "work_of_separation_J_per_m2": "The energy to part the interface into two relaxed slabs, with the film still strained.", "shortest_distance_across_A": "The shortest distance between an atom of the substrate and one of the film.", "interface_dipole_eV": "How far joining raises the film's levels against the substrate's, from where a common vacuum level puts them.", "standard_errors": "Rough allowances for tied endings, a field in a slab or charge in r²SCAN's bands. They aren't statistical, and leave out the method's own error."}, "search": ["the learned potential PET-MAD, with D3's dispersion, relaxed 48 placings of 3 pairs of endings, and has a work of separation of 1.71 J/m² for this one", "ZrO₂ ends, before relaxing and in one cell of its face, in O, Zr at 0.7 Å, O at 1.5 Å, O at 2.9 Å", "Pd₂Si ends, before relaxing and in one cell of its face, in Pd₂Si, Pd at 1.5 Å, Si at 1.9 Å, Pd at 2.2 Å"], "other_endings": ["in the same DFT with Pd₂Si ending in Pd, Si at 0.4 Å, Pd at 0.7 Å, Pd at 1.9 Å, which ranks 0.01 J/m² behind: electron barrier 0.89 eV, hole barrier 4.10 eV, dipole +0.95 eV and work of separation 1.35 J/m²", "in the same DFT with Pd₂Si ending in Pd, Si at 0.3 Å, Pd at 0.7 Å, Pd₂Si at 2.2 Å, which ranks 0.06 J/m² behind: electron barrier 0.80 eV, hole barrier 4.19 eV, dipole +1.04 eV and work of separation 1.20 J/m²", "another pair of endings ties with the first, in this ranking or in the potential's alone, so its values could have come first"], "bonding": "shortest distance across 1.76 Å (Si–O, the film's atom first); contacts within 1.17 times their covalent radii and 0.7 Å of both atoms' shortest: Si–O 4.5 per nm² at 1.76 Å, Pd–O 4.5 per nm² at 2.39 Å, Pd–Zr 8.9 per nm² at 2.79–3.28 Å", "structure": {"cell_A": [[3.593, 0.0, 0.0], [0.0, 6.223, 0.0], [0.0, 0.0, 50.4]], "symbols": "O Zr O O Zr O O Zr O O Zr O O Zr O O Zr O O Zr O O Zr O O Zr O O Zr O O Zr O O Zr O O Zr O O Zr O Pd Si Pd Pd Si Pd Pd Pd Si Pd Si Pd Pd Si Pd Pd Pd Si Pd Si Pd Pd Si Pd Pd Pd Si", "substrate_atoms": 42, "positions_from_the_learned_potential_A": [[0.0, 2.07, 6.96], [3.59, 6.21, 7.76], [1.8, 1.04, 8.5], [0.0, 6.22, 9.9], [1.79, 1.03, 10.65], [0.0, 2.07, 11.38], [1.8, 1.04, 12.85], [0.0, 2.07, 13.58], [3.59, 0.0, 14.31], [0.0, 2.07, 15.78], [0.0, 0.0, 16.51], [1.8, 1.04, 17.25], [0.0, 0.0, 18.71], [1.8, 1.04, 19.45], [0.0, 2.07, 20.18], [1.8, 0.98, 21.64], [3.59, 2.09, 22.33], [0.0, 0.12, 23.22], [0.0, 2.26, 24.68], [0.0, 0.09, 25.29], [1.8, 0.94, 25.96], [1.8, 5.19, 6.96], [1.79, 3.1, 7.76], [0.0, 4.15, 8.5], [1.8, 3.11, 9.9], [3.59, 4.15, 10.65], [1.8, 5.18, 11.38], [3.59, 4.15, 12.85], [1.8, 5.19, 13.58], [1.8, 3.11, 14.31], [1.8, 5.19, 15.78], [1.8, 3.11, 16.51], [3.59, 4.15, 17.25], [1.8, 3.11, 18.71], [0.0, 4.15, 19.45], [1.8, 5.19, 20.18], [0.0, 4.22, 21.73], [1.8, 5.21, 22.35], [1.8, 3.02, 23.06], [1.79, 5.08, 24.53], [1.8, 3.15, 25.26], [3.59, 4.36, 26.28], [1.79, 1.17, 43.44], [1.8, 3.52, 42.99], [0.0, 5.2, 42.73], [3.59, 2.34, 41.57], [1.79, 0.47, 41.26], [1.79, 4.4, 40.74], [3.59, 6.02, 39.27], [1.79, 1.9, 39.36], [3.59, 3.54, 39.31], [1.8, 4.35, 37.86], [1.79, 0.45, 37.44], [3.59, 2.27, 37.12], [3.59, 5.38, 35.91], [1.79, 3.56, 35.59], [1.8, 1.24, 35.18], [3.59, 2.89, 33.69], [1.79, 5.02, 33.69], [3.59, 0.43, 33.69], [1.8, 1.25, 32.23], [1.8, 3.59, 31.78], [3.59, 5.33, 31.51], [3.59, 2.42, 30.35], [1.8, 0.54, 30.01], [1.8, 4.39, 29.44], [0.0, 0.04, 28.59], [1.8, 2.11, 27.92], [3.59, 3.76, 27.92]], "relaxed_positions_A": [[0.0, 2.07, 6.96], [3.59, 6.21, 7.76], [1.8, 1.04, 8.5], [0.0, 6.22, 9.9], [1.79, 1.03, 10.65], [0.0, 2.07, 11.38], [1.8, 1.04, 12.85], [0.0, 2.07, 13.58], [3.59, 0.0, 14.31], [0.0, 2.07, 15.78], [0.0, 0.0, 16.51], [1.8, 1.04, 17.25], [0.0, 0.0, 18.71], [1.8, 1.04, 19.45], [0.0, 2.07, 20.18], [1.8, 0.96, 21.61], [3.59, 2.1, 22.38], [-0.0, 0.14, 23.23], [-0.0, 2.32, 24.66], [-0.0, 0.09, 25.33], [1.8, 0.96, 25.85], [1.8, 5.19, 6.96], [1.79, 3.1, 7.76], [0.0, 4.15, 8.5], [1.8, 3.11, 9.9], [3.59, 4.15, 10.65], [1.8, 5.18, 11.38], [3.59, 4.15, 12.85], [1.8, 5.19, 13.58], [1.8, 3.11, 14.31], [1.8, 5.19, 15.78], [1.8, 3.11, 16.51], [3.59, 4.15, 17.25], [1.8, 3.11, 18.71], [0.0, 4.15, 19.45], [1.8, 5.19, 20.18], [-0.0, 4.25, 21.71], [1.8, 5.21, 22.39], [1.8, 3.01, 23.02], [1.8, 5.05, 24.51], [1.8, 3.15, 25.32], [3.59, 4.39, 26.29], [1.79, 1.18, 43.48], [1.8, 3.52, 43.03], [0.0, 5.21, 42.77], [3.59, 2.34, 41.61], [1.8, 0.47, 41.3], [1.8, 4.4, 40.78], [3.59, 6.03, 39.31], [1.8, 1.91, 39.4], [3.59, 3.54, 39.35], [1.8, 4.35, 37.9], [1.79, 0.45, 37.48], [3.59, 2.27, 37.16], [3.59, 5.38, 35.95], [1.79, 3.56, 35.63], [1.8, 1.25, 35.22], [3.59, 2.9, 33.73], [1.8, 5.02, 33.73], [3.59, 0.43, 33.73], [1.8, 1.25, 32.26], [1.8, 3.58, 31.82], [3.59, 5.33, 31.53], [3.59, 2.41, 30.34], [1.8, 0.58, 30.02], [1.8, 4.41, 29.48], [-0.0, 0.06, 28.61], [1.8, 2.15, 27.93], [3.59, 3.82, 27.96]], "largest_force_eV_per_A": 0.012}, "run_times": ["structure search with the learned potential PET-MAD and D3 (69 atoms): 208 s on 16 vCPUs (Intel Xeon).", "r²SCAN+rVV10 potentials and edges of a bulk crystal in our DFT code (3 atoms): 3 s on 16 vCPUs (AMD EPYC).", "HSE06 band edges of a bulk crystal in our DFT code (3 atoms): 7 s on 16 vCPUs (Intel Xeon).", "r²SCAN+rVV10 relaxation of a slab in our DFT code, 8 runs (27 to 69 atoms): 28 to 858 s each on 16 vCPUs (AMD EPYC, Intel Xeon).", "r²SCAN+rVV10 single point of a slab in our DFT code, 7 runs (27 to 69 atoms): 24 to 199 s each on 16 vCPUs (AMD EPYC, Intel Xeon)."]}